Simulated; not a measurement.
{"material": "Fm-3m Rb₂O(110) on P4₂/m PdS(110)", "family": "junctions of semiconductors and insulators", "design": {"substrate": "PdS", "film": "Rb2O", "fit": 1}, "method": "One abrupt interface between two stoichiometric slabs in vacuum, at 0 K, with the film strained to the substrate. Indices are on the axes of each space group's standard setting. Each crystal was relaxed beforehand in r²SCAN+rVV10 in VASP. The learned potential PET-MAD ranked its faces and endings, and with D3 chose the arrangement, and but for magnetic metals and some other magnets set the film's thinning and inner displacements and each slab's far face, which DFT holds as they are. r²SCAN+rVV10 in our DFT code (PAW, 480 eV, dipole correction) relaxed up to 6 Å on each side of the interface, and the same atoms of each slab alone, for up to three pairs of endings. The values are those of the pair with the highest work of separation less the cost of its two cuts, which is the potential's less what the bare slabs gain in DFT. Band edges are those of the unstrained bulk crystals in HSE06, plus any spin–orbit shift from r²SCAN in VASP, lined up by the atoms' potentials in each slab's middle, and followed to the interface along any field there.", "check_against_measurements": {"summary": "The valence offsets were compared with published measurements on 103 pairs, whatever face was measured, and the conduction offsets on 40, many of them derived from measured gaps. They were 0.91 and 0.93 eV off (root mean square). Half of the valence offsets were within 0.38 eV, but 19 missed by over 1 eV, and the worst by 3.9 eV. Sorted afterwards, those with a face that is said to be made neutral by a partly filled plane, or with a warning of a field, did no better than predicting no change, and those with a gap of over 6 eV were about 1.2 eV off. The work and the dipole are unchecked. About a fifth of the library was added after this comparison: most of its magnets, ordered alloys and semimetals, every crystal of over 24 atoms, and those with Pr, Nd or a noble gas.", "properties": {"valence offset": {"bar": "missed, with a mean error in a change of 0.92 eV, against a bar of 0.35 and 1.76 for predicting no change", "least_change_taken_as_resolved": "0.95 eV"}, "conduction offset": {"bar": "missed, with a mean error in a change of 0.70 eV, against a bar of 0.35 and 1.42 for predicting no change", "least_change_taken_as_resolved": "0.95 eV"}}}, "known_limit": "Our DFT code often warns that a k-mesh, which is shifted off Γ, lacks the crystal's symmetry. For 107 bulk crystals with that warning, the HSE06 gaps were within 0.1 eV of VASP's. Its effect on the slabs is untested.", "warnings": ["Nothing tests how far the two crystals would react in time, or whether this interface could be grown. Other faces, endings or oxygen contents can give very different values."], "caution": "Some of these results are doubtful; see the notes after them.", "substrate": {"formula": "PdS", "space_group": "P4_2/m", "lattice_lengths_A": [6.448, 6.448, 6.615], "face": "(110)", "cells_in_the_ending": 1, "outer_planes_before_relaxing": "PdS₂, Pd₂ at 1.2 Å, S₂ at 1.8 Å, Pd₂ at 2.3 Å (the cut goes through a plane of Pd₂S₄, and leaves it partly filled, with PdS₂)", "on_the_relaxed_bare_face": "each element's outermost atom lies at a depth of 0.0 Å for S and 0.4 Å for Pd", "hse06_gap_eV": 0.88, "r2scan_rvv10_gap_without_spin_orbit_coupling_eV": 0.17, "spin_orbit_coupling_included": true, "bare_ionisation_energy_eV": 6.85, "bare_electron_affinity_eV": 5.97}, "film": {"formula": "Rb2O", "space_group": "Fm-3m", "lattice_lengths_A": [6.706, 6.706, 6.706], "face": "(110)", "cells_in_the_ending": 1, "outer_planes_before_relaxing": "Rb₂O, Rb₂O at 2.4 Å", "on_the_relaxed_bare_face": "each element's outermost atom lies at a depth of 0.0 Å for Rb and 0.3 Å for O", "note": "The lattice lengths are the unstrained crystal's, and the bare levels the strained film's.", "hse06_gap_eV": 2.75, "r2scan_rvv10_gap_without_spin_orbit_coupling_eV": 1.77, "spin_orbit_coupling_included": true, "bare_ionisation_energy_eV": 2.99, "bare_electron_affinity_eV": 0.24}, "fit": "2 cells of Rb₂O(110) on 1 of PdS(110), with [001] along [001], in 60.3 Å² and 128 atoms; the film is strained by −1.4% and −3.9% in the plane and +3.4% along its normal", "values": {"valence_offset_eV": 0.43, "conduction_offset_eV": 2.3, "work_of_separation_J_per_m2": 1.3, "shortest_distance_across_A": 1.58, "interface_dipole_eV": -3.43, "alignment": "staggered (type II), with the lower conduction edge in PdS and the higher valence edge in Rb₂O"}, "standard_errors": {"valence_offset_eV": 0.2, "conduction_offset_eV": 0.2, "interface_dipole_eV": 0.2}, "definitions": {"valence_offset_eV": "The film's valence edge less the substrate's.", "conduction_offset_eV": "The film's conduction edge less the substrate's.", "work_of_separation_J_per_m2": "The energy to part the interface into two relaxed slabs, with the film still strained.", "shortest_distance_across_A": "The shortest distance between an atom of the substrate and one of the film.", "interface_dipole_eV": "How far joining raises the film's levels against the substrate's, from where a common vacuum level puts them.", "standard_errors": "Rough allowances for tied endings, a field in a slab, charge in r²SCAN's bands or a semimetal's gap on the k-mesh. They aren't statistical, and leave out the method's own error."}, "search": ["the learned potential PET-MAD, with D3's dispersion, relaxed 32 placings, and has a work of separation of 1.38 J/m² for this one", "PdS ends, before relaxing and in one cell of its face, in PdS₂, Pd₂ at 1.2 Å, S₂ at 1.8 Å, Pd₂ at 2.3 Å (the cut goes through a plane of Pd₂S₄, and leaves it partly filled, with PdS₂)", "Rb₂O ends, before relaxing and in one cell of its face, in Rb₂O, Rb₂O at 2.4 Å"], "other_endings": [], "bonding": "shortest distance across 1.58 Å (O–S, the film's atom first); contacts within 1.17 times their covalent radii and 0.7 Å of both atoms' shortest: O–S 1.7 per nm² at 1.58 Å, Rb–Pd 11.6 per nm² at 3.08–3.88 Å, Rb–S 11.6 per nm² at 3.26–3.54 Å", "structure": {"cell_A": [[6.615, 0.0, 0.0], [0.0, 9.119, 0.0], [0.0, 0.0, 56.0]], "symbols": "Pd S S Pd Pd S S Pd Pd S S Pd Pd S S Pd Pd S S Pd Pd S S Pd Pd S S Pd Pd S S Pd Pd S S Pd Pd S S Pd Pd S S Pd Pd S S Pd Pd S S Pd Pd S S Pd Pd S S Pd Pd S S Pd Pd S S Pd Pd S S Pd Pd S S Pd Pd S S Pd Rb Rb O Rb Rb O Rb Rb O Rb Rb O Rb Rb O Rb Rb O Rb Rb O Rb Rb O Rb Rb O Rb Rb O Rb Rb O Rb Rb O Rb Rb O Rb Rb O Rb Rb O Rb Rb O", "substrate_atoms": 80, "positions_from_the_learned_potential_A": [[6.62, 6.39, 8.04], [5.04, 5.09, 7.02], [1.57, 5.09, 7.02], [6.61, 3.59, 8.06], [3.31, 5.82, 8.39], [1.78, 2.26, 8.65], [4.83, 2.26, 8.65], [5.06, 0.11, 9.37], [1.55, 0.11, 9.37], [4.91, 6.94, 9.75], [1.7, 6.94, 9.76], [3.31, 3.32, 10.11], [6.61, 5.56, 10.64], [1.55, 4.03, 11.52], [5.07, 4.03, 11.52], [6.61, 2.31, 11.53], [3.31, 6.83, 11.53], [5.11, 0.57, 11.6], [1.5, 0.57, 11.6], [0.0, 8.16, 12.57], [3.31, 1.25, 12.86], [1.79, 6.84, 13.3], [4.82, 6.84, 13.3], [4.96, 4.56, 13.82], [1.65, 4.56, 13.82], [4.82, 2.27, 14.34], [1.79, 2.27, 14.34], [3.31, 7.87, 14.78], [0.0, 0.96, 15.07], [1.52, 8.6, 16.1], [5.1, 8.6, 16.1], [0.0, 6.84, 16.1], [3.31, 2.28, 16.1], [5.1, 5.08, 16.1], [1.52, 5.08, 16.1], [0.0, 3.6, 17.13], [3.31, 5.81, 17.42], [1.79, 2.28, 17.86], [4.82, 2.28, 17.86], [4.96, 0.0, 18.38], [1.65, 0.0, 18.38], [4.82, 6.83, 18.9], [1.79, 6.83, 18.9], [3.31, 3.31, 19.34], [0.0, 5.52, 19.63], [1.52, 4.04, 20.65], [5.1, 4.04, 20.65], [0.0, 2.28, 20.66], [3.31, 6.84, 20.66], [5.1, 0.52, 20.66], [1.52, 0.52, 20.66], [0.0, 8.16, 21.69], [3.31, 1.25, 21.98], [1.79, 6.84, 22.42], [4.82, 6.84, 22.42], [4.96, 4.56, 22.94], [1.65, 4.56, 22.94], [4.82, 2.27, 23.46], [1.79, 2.27, 23.46], [3.31, 7.87, 23.9], [0.0, 0.96, 24.16], [1.49, 8.58, 25.15], [5.12, 8.58, 25.15], [6.61, 6.82, 25.22], [3.31, 2.3, 25.23], [5.09, 5.07, 25.23], [1.51, 5.07, 25.22], [6.61, 3.59, 26.3], [3.29, 5.84, 26.5], [1.79, 2.25, 27.01], [4.83, 2.26, 27.02], [4.79, 9.11, 27.39], [1.83, 9.08, 27.39], [4.86, 6.88, 28.02], [1.71, 6.85, 28.02], [3.31, 3.12, 28.57], [6.57, 5.45, 28.83], [1.65, 4.32, 29.94], [4.91, 4.24, 30.05], [3.29, 5.81, 29.33], [5.72, 4.6, 48.97], [2.53, 4.6, 48.98], [4.12, 6.88, 48.59], [2.46, 6.88, 46.41], [5.77, 6.88, 46.41], [0.81, 4.6, 46.6], [5.78, 4.6, 43.95], [2.46, 4.6, 43.95], [4.12, 6.88, 43.95], [2.47, 6.88, 41.5], [5.77, 6.88, 41.5], [0.82, 4.6, 41.5], [5.78, 4.6, 39.05], [2.46, 4.6, 39.05], [4.12, 6.88, 39.05], [2.47, 6.88, 36.6], [5.77, 6.88, 36.6], [0.82, 4.6, 36.6], [5.67, 4.29, 33.39], [2.44, 4.54, 34.16], [4.07, 6.88, 33.94], [2.08, 6.95, 31.93], [5.44, 7.48, 31.33], [1.42, 4.08, 31.49], [5.72, 0.04, 48.97], [2.53, 0.04, 48.98], [4.12, 2.32, 48.59], [2.46, 2.32, 46.41], [5.77, 2.32, 46.41], [0.81, 0.04, 46.6], [5.78, 0.04, 43.95], [2.46, 0.04, 43.95], [4.12, 2.32, 43.95], [2.47, 2.32, 41.5], [5.77, 2.32, 41.5], [0.82, 0.04, 41.5], [5.78, 0.04, 39.05], [2.46, 0.04, 39.05], [4.12, 2.32, 39.05], [2.47, 2.32, 36.6], [5.77, 2.32, 36.6], [0.82, 0.04, 36.6], [5.72, 0.16, 34.11], [2.38, 0.07, 34.3], [4.01, 2.35, 34.31], [3.07, 1.81, 31.68], [0.07, 1.5, 29.81], [0.8, 0.1, 32.02]], "relaxed_positions_A": [[6.62, 6.39, 8.04], [5.04, 5.09, 7.02], [1.57, 5.09, 7.02], [6.61, 3.59, 8.06], [3.31, 5.82, 8.39], [1.78, 2.26, 8.65], [4.83, 2.26, 8.65], [5.06, 0.11, 9.37], [1.55, 0.11, 9.37], [4.91, 6.94, 9.75], [1.7, 6.94, 9.76], [3.31, 3.32, 10.11], [6.61, 5.56, 10.64], [1.55, 4.03, 11.52], [5.07, 4.03, 11.52], [6.61, 2.31, 11.53], [3.31, 6.83, 11.53], [5.11, 0.57, 11.6], [1.5, 0.57, 11.6], [0.0, 8.16, 12.57], [3.31, 1.25, 12.86], [1.79, 6.84, 13.3], [4.82, 6.84, 13.3], [4.96, 4.56, 13.82], [1.65, 4.56, 13.82], [4.82, 2.27, 14.34], [1.79, 2.27, 14.34], [3.31, 7.87, 14.78], [0.0, 0.96, 15.07], [1.52, 8.6, 16.1], [5.1, 8.6, 16.1], [0.0, 6.84, 16.1], [3.31, 2.28, 16.1], [5.1, 5.08, 16.1], [1.52, 5.08, 16.1], [0.0, 3.6, 17.13], [3.31, 5.81, 17.42], [1.79, 2.28, 17.86], [4.82, 2.28, 17.86], [4.96, 0.0, 18.38], [1.65, 0.0, 18.38], [4.82, 6.83, 18.9], [1.79, 6.83, 18.9], [3.31, 3.31, 19.34], [0.0, 5.52, 19.63], [1.52, 4.04, 20.65], [5.1, 4.04, 20.65], [0.0, 2.28, 20.66], [3.31, 6.84, 20.66], [5.1, 0.52, 20.66], [1.52, 0.52, 20.66], [0.0, 8.16, 21.69], [3.31, 1.25, 21.98], [1.79, 6.84, 22.42], [4.82, 6.84, 22.42], [4.96, 4.56, 22.94], [1.65, 4.56, 22.94], [4.82, 2.27, 23.46], [1.79, 2.27, 23.46], [3.31, 7.87, 23.9], [-0.0, 0.94, 24.12], [1.5, 8.57, 25.11], [5.11, 8.58, 25.11], [6.61, 6.82, 25.21], [3.31, 2.29, 25.28], [5.07, 5.08, 25.24], [1.52, 5.07, 25.23], [6.61, 3.62, 26.31], [3.28, 5.89, 26.51], [1.74, 2.24, 27.05], [4.86, 2.25, 27.06], [4.97, 9.09, 27.35], [1.62, 9.07, 27.34], [4.88, 6.9, 28.04], [1.66, 6.87, 28.03], [3.29, 3.16, 28.54], [6.56, 5.42, 28.81], [1.66, 4.33, 29.89], [4.89, 4.26, 30.05], [3.27, 5.85, 29.33], [5.73, 4.56, 49.0], [2.54, 4.56, 49.0], [4.13, 6.84, 48.61], [2.47, 6.84, 46.43], [5.79, 6.84, 46.43], [0.82, 4.56, 46.62], [5.8, 4.56, 43.97], [2.47, 4.56, 43.97], [4.14, 6.84, 43.98], [2.49, 6.84, 41.52], [5.78, 6.84, 41.52], [0.83, 4.56, 41.52], [5.8, 4.56, 39.07], [2.47, 4.56, 39.07], [4.14, 6.84, 39.07], [2.49, 6.84, 36.62], [5.78, 6.84, 36.62], [0.83, 4.56, 36.62], [5.64, 4.34, 33.5], [2.41, 4.48, 34.2], [4.1, 6.82, 33.95], [2.12, 6.9, 31.98], [5.47, 7.43, 31.41], [1.42, 4.05, 31.42], [5.73, 0.0, 49.0], [2.54, 0.0, 49.0], [4.13, 2.28, 48.61], [2.47, 2.28, 46.43], [5.79, 2.28, 46.43], [0.82, 0.0, 46.62], [5.8, 0.0, 43.97], [2.47, 0.0, 43.97], [4.14, 2.28, 43.98], [2.49, 2.28, 41.52], [5.78, 2.28, 41.52], [0.83, 0.0, 41.52], [5.8, 0.0, 39.07], [2.47, 0.0, 39.07], [4.14, 2.28, 39.07], [2.49, 2.28, 36.62], [5.78, 2.28, 36.62], [0.83, 0.0, 36.62], [5.75, 0.13, 34.18], [2.42, 0.02, 34.34], [4.01, 2.33, 34.3], [3.1, 1.8, 31.72], [0.07, 1.54, 29.98], [0.84, 0.07, 32.07]], "largest_force_eV_per_A": 0.025}, "notes_on_the_results": {"warnings": ["PdS's bare levels, and so the dipole, are those of its partly filled plane, and may be far from a real surface's. So may the line-up, where the crystals hardly bond.", "The slab of Rb₂O carries a field, by which its levels are put 0.18 eV higher at the interface than in its middle. The values are less sure for that.", "In r²SCAN's narrower gaps the two crystals' bands overlap, so charge that passes between them may make the offsets too small.", "The joined cell has rearranged, moving an atom of Rb in Rb₂O by 2.1 Å, and another search could end elsewhere."]}, "run_times": ["structure search with the learned potential PET-MAD and D3 (128 atoms): 235 s on 16 vCPUs (Intel Xeon).", "r²SCAN+rVV10 potentials and edges of a bulk crystal in our DFT code, 2 runs (3 to 16 atoms): 8 to 9 s each on 16 vCPUs (Intel Xeon).", "HSE06 band edges of a bulk crystal in our DFT code, 2 runs (3 to 16 atoms): 5 to 10 s each on 16 vCPUs (AMD EPYC).", "r²SCAN+rVV10 relaxation of a slab in our DFT code, 3 runs (48 to 128 atoms): 34 to 923 s each on 16 vCPUs (AMD EPYC).", "r²SCAN+rVV10 single point of a slab in our DFT code, 3 runs (48 to 128 atoms): 27 to 286 s each on 16 vCPUs (AMD EPYC, Intel Xeon)."]}